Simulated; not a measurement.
{"material": "amorphous As₁₆Si₉Se₄₅Te₃₀", "family": "chalcogenide glasses", "design": {"Ge": 0, "As": 16, "Sb": 0, "Si": 9, "Ga": 0, "chalcogens": {"Se": 60, "Te": 40}}, "nominal_atomic_percent": {"As": 16, "Si": 9, "Se": 45.0, "Te": 30.0}, "method": "One small cell of this glass, which a learned potential quenched from the melt. r²SCAN-D3 in the DFT code relaxed the atoms without spin, in a cell whose volume the potential had set, and HSE06 was run on the result. A gap lies between a cell's highest filled and lowest empty levels at Γ. The gap without tail states leaves about four orbitals per hundred atoms out of each band. The formation energy is from the elements' crystals, with no correction. The quench is many orders of magnitude faster than any real melt's, and the glass has no hydrogen or pores, so a deposited film may be denser or lighter. This composition may crystallise or unmix when it is really melted. In tests r²SCAN-D3 lowered the potential's resting cells by 20 to 75 meV/atom, so the potential's structures are approximate.", "check_against_measurements": "None of these values has been checked against measurements.", "atoms_in_the_cell": {"As": 12, "Se": 34, "Si": 7, "Te": 23}, "shows_crystalline_order": false, "formation_energy_ev_per_atom": -0.08, "r2scan_gap_ev": 1.056, "r2scan_gap_without_tail_states_ev": 1.461, "hse06_gap_ev": 1.512, "hse06_gap_without_tail_states_ev": 1.932, "relaxation": {"converged": true, "steps": 34, "energy_change_ev": -2.142, "largest_force_left_ev_per_angstrom": 0.05}, "structure_from_the_learned_potential": {"cubic_cell_side_angstrom": 13.586, "positions_angstrom": {"As": [[7.51, 1.701, 2.534], [2.494, 7.76, 12.762], [7.031, 12.731, 12.268], [0.723, 4.537, 2.148], [10.959, 12.271, 10.46], [7.62, 6.638, 1.809], [0.072, 3.72, 5.784], [10.268, 10.958, 6.854], [3.918, 9.14, 2.129], [5.922, 12.558, 0.918], [12.271, 3.554, 12.973], [3.368, 2.422, 8.918]], "Se": [[13.212, 5.601, 0.294], [5.1, 1.61, 7.424], [7.696, 3.615, 11.243], [12.564, 11.516, 3.816], [3.373, 6.018, 11.276], [8.532, 5.551, 3.788], [3.935, 6.773, 2.704], [2.291, 0.312, 9.402], [4.537, 8.912, 13.396], [7.74, 13.057, 5.797], [9.46, 9.607, 5.017], [1.712, 9.224, 10.974], [13.314, 12.263, 11.015], [0.257, 3.651, 8.192], [11.486, 8.605, 2.097], [0.795, 10.558, 0.682], [13.027, 1.885, 1.02], [12.89, 8.255, 5.613], [4.618, 2.351, 11.025], [10.981, 12.159, 0.605], [7.806, 12.905, 2.374], [2.393, 0.156, 13.228], [6.152, 9.693, 2.845], [8.521, 10.363, 8.448], [0.52, 2.992, 11.441], [6.282, 4.781, 0.913], [2.709, 3.711, 0.938], [11.685, 9.031, 12.063], [9.211, 2.281, 0.864], [9.395, 7.292, 9.639], [10.417, 0.709, 11.672], [4.973, 12.093, 11.178], [9.054, 6.633, 7.424], [11.356, 4.433, 5.757]], "Si": [[0.032, 10.271, 12.111], [1.372, 2.206, 13.404], [12.34, 10.686, 1.705], [8.174, 4.039, 13.428], [11.578, 9.486, 4.196], [10.413, 10.915, 12.361], [3.6, 0.343, 11.275]], "Te": [[12.219, 9.416, 7.789], [7.412, 4.675, 7.615], [5.814, 5.573, 5.535], [3.598, 11.353, 5.817], [5.794, 9.729, 5.391], [9.593, 2.354, 9.92], [9.171, 1.589, 5.709], [13.29, 1.122, 5.41], [5.284, 8.66, 8.672], [11.23, 5.647, 10.437], [5.424, 1.548, 0.917], [2.835, 7.91, 7.663], [3.922, 13.279, 3.896], [1.495, 6.778, 3.405], [3.361, 5.322, 6.839], [13.423, 6.108, 8.809], [5.704, 6.757, 10.651], [11.319, 0.809, 7.312], [3.745, 2.085, 5.296], [9.515, 6.155, 0.017], [11.041, 5.061, 3.315], [7.278, 12.599, 8.28], [7.981, 10.261, 12.411]]}}, "structure_relaxed_by_dft": {"cubic_cell_side_angstrom": 13.586, "positions_angstrom": {"As": [[7.688, 1.435, 2.367], [2.327, 8.031, 12.943], [7.122, 12.275, 12.602], [0.483, 3.834, 1.947], [10.91, 12.045, 10.327], [7.764, 6.709, 1.596], [13.322, 4.691, 6.188], [10.058, 11.376, 6.938], [3.667, 8.802, 2.504], [5.688, 12.353, 1.064], [12.444, 2.374, 12.637], [3.247, 1.939, 8.458]], "Se": [[12.866, 4.633, 13.559], [5.072, 1.648, 6.838], [8.253, 3.598, 11.411], [12.515, 11.795, 3.859], [3.169, 6.183, 11.624], [8.615, 6.6, 3.812], [3.589, 6.365, 2.708], [2.699, 13.219, 9.06], [4.343, 9.01, 0.193], [8.056, 13.42, 5.747], [9.436, 9.949, 5.107], [1.894, 9.658, 11.161], [13.204, 12.472, 11.115], [0.145, 4.384, 8.556], [11.591, 8.765, 2.322], [0.797, 10.87, 0.831], [13.448, 1.0, 0.846], [12.717, 8.51, 5.899], [4.724, 2.142, 10.406], [10.82, 12.113, 0.578], [7.681, 12.626, 2.403], [3.027, 13.324, 12.928], [5.889, 9.201, 3.228], [8.375, 10.758, 8.577], [0.958, 2.455, 11.389], [6.795, 4.512, 0.943], [2.717, 3.212, 1.119], [11.937, 9.067, 12.227], [9.69, 1.969, 0.952], [8.894, 7.539, 9.537], [9.611, 0.309, 11.103], [5.461, 11.829, 10.853], [8.526, 7.176, 7.259], [10.916, 4.727, 6.208]], "Si": [[0.117, 10.567, 12.231], [1.75, 1.616, 13.346], [12.312, 10.867, 1.776], [8.796, 3.839, 0.048], [11.583, 9.749, 4.377], [10.413, 10.772, 12.348], [4.02, 0.021, 10.862]], "Te": [[12.272, 10.14, 7.84], [7.37, 4.893, 7.177], [5.454, 5.651, 5.342], [3.144, 11.563, 5.431], [5.688, 10.625, 5.517], [10.282, 2.69, 10.074], [9.474, 1.944, 6.181], [0.223, 2.096, 5.693], [5.122, 8.458, 8.808], [10.701, 5.878, 10.281], [5.699, 1.366, 0.642], [2.711, 7.74, 7.855], [3.033, 13.459, 3.504], [1.036, 6.227, 2.957], [3.175, 5.204, 6.82], [13.247, 6.708, 9.447], [5.523, 6.648, 10.917], [11.87, 1.026, 7.293], [4.179, 2.273, 4.559], [10.123, 5.97, 0.557], [10.729, 5.068, 3.521], [6.812, 12.741, 7.882], [8.099, 9.795, 12.51]]}}, "run_times": ["a learned potential's quench at 0.5 K/ps in LAMMPS, 4 melts to a run, 4 runs (400 atoms): 7,956 to 8,020 s each on 4 vCPUs (AMD EPYC).", "a learned potential's quench of 6 small cells in LAMMPS (77 atoms): 203 s on 4 vCPUs (AMD EPYC).", "r²SCAN-D3 relaxation, 6 runs (76 to 81 atoms): 265 to 739 s each on 16 vCPUs (AMD EPYC).", "r²SCAN-D3 single point, 6 runs (76 to 81 atoms): 10 to 20 s each on 16 vCPUs (AMD EPYC, Intel Xeon).", "HSE06 single point, 6 runs (76 to 81 atoms): 28 to 46 s each on 16 vCPUs (AMD EPYC)."]}